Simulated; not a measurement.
{"formula": "Fr3Ru2O8", "space_group": "R-3m", "property": "relaxed structure and formation energy", "method": {"name": "r²SCAN", "program": "dft", "known_error": "On oxides and halides in our tests, it missed measured formation enthalpies by 0.07 eV per atom and volumes by 1% on average."}, "notes": ["A learned potential took the relaxation's first steps, and DFT finished it. No distortion of lower symmetry was looked for, except any that an order of spins or orbitals brings, so the crystal may be unstable against one.", "The values with spin–orbit coupling rest on a further run, with no atom moved and the spins started along c. All the others leave it out.", "The hull is built from a list of measured and predicted phases of these elements, in the same method. Most of those were relaxed by a learned potential and then loosely by DFT, which in a few left the potential's cell as it was.", "The states at the Fermi level are averaged over about 0.1 eV.", "A label such as Fr1 counts that element's sites, in the structure's order.", "The formation energy is relative to bcc Fr (a calculated form, as the solid has never been made), hcp Ru and O₂ molecules.", "Our list of phases has no other structure of this formula, so none was compared.", "Nearly all the compounds of Fr from which the hull is built are copies of like elements' compounds, so a missing competing phase is likelier than usual.", "Francium has no stable isotope, so this crystal is radioactive.", "Without a U, r²SCAN can turn an insulating oxide or halide with moments into a metal.", "The magnetic orders were compared without spin–orbit coupling, which is strong on Ru, and can change which is lowest.", "r²SCAN can give a metal moments that are too large, or that the real one lacks, and can choose the wrong order."], "caution": "Some of these results are doubtful; see the notes after them.", "structure": {"cell": {"a": 6.49, "c": 23.836}, "sites": [["Fr", "3a", 0, 0, 0], ["Fr", "6c", 0, 0, 0.2038], ["Ru", "6c", 0, 0, 0.408], ["O", "6c", 0, 0, 0.335], ["O", "18h", 0.1465, 0.8535, 0.567]], "relaxed_in": "r²SCAN", "before_relaxation": {"source": "a guess, made by putting other elements into another crystal's structure, with its cell estimated from like compounds, by learned potentials and a fit to DFT's volumes", "space_group": "R-3m", "cell": {"a": 6.453, "c": 23.815}, "sites": [["Fr", "3a", 0, 0, 0], ["Fr", "6c", 0, 0, 0.2026], ["Ru", "6c", 0, 0, 0.4062], ["O", "6c", 0, 0, 0.332], ["O", "18h", 0.1491, 0.8509, 0.5675]]}}, "values": {"formation_energy_eV_per_atom": -1.362, "energy_above_hull_meV_per_atom": 0, "band_gap_eV": 0.0, "states_at_fermi_level_per_eV_per_atom": 0.74, "unenhanced_sommerfeld_coefficient_mJ_per_K2_per_mol_of_atoms": 1.74, "density_g_per_cm3": 5.73, "volume_Å3_per_atom": 22.29, "magnetic_order": "ferromagnetic", "kind_of_order_is_decided_in_this_method": false, "net_moment_μB_per_formula_unit": 3.0, "formation_energy_with_spin_orbit_eV_per_atom": -1.363, "band_gap_with_spin_orbit_eV": 0.0, "states_at_fermi_level_with_spin_orbit_per_eV_per_atom": 0.74, "dimensions_of_bonding": 3, "is_polar": false, "nearest_neighbours_Å": {"Ru–O": 1.74, "Fr–O": 3.13}, "neighbours": {"Fr1": "12 O (6 at 3.17 and 6 at 3.75 Å)", "Fr2": "10 O (1 at 3.13, 3 at 3.25 and 6 at 3.33 Å)", "Ru": "4 O (1 at 1.74 and 3 at 1.75 Å) [RuO₄ tetrahedron]", "O1": "1 Ru at 1.74 Å and 4 Fr (1 at 3.13 and 3 at 3.75 Å)", "O2": "1 Ru at 1.75 Å and 4 Fr (1 at 3.17, 1 at 3.25 and 2 at 3.33 Å)"}, "shortest_distances_of_other_pairs_Å": {"Fr–Ru": 3.97}, "lowest_mixture_of_other_formulas": [{"formula": "Fr2RuO4", "space_group": "Pnma", "share_of_atoms": 0.538, "formation_energy_eV_per_atom": -1.453, "structure_is_by_analogy": true}, {"formula": "FrRuO4", "space_group": "Pnma", "share_of_atoms": 0.462, "formation_energy_eV_per_atom": -1.208, "structure_is_by_analogy": true}], "energy_above_that_mixture_meV_per_atom": -22}, "notes_on_the_results": {"notes": ["The relaxed crystal is itself among the listed phases, one built by analogy with a form of Cs₃Ru₂O₈.", "The magnetic order is undecided, since the lowest states are too close to rank with confidence.", "A distortion to a lower symmetry strains the crystal by up to 0.3% and shifts atoms by up to 0.06 Å, which is averaged out in the structure that is given."]}, "run_times": {"relaxation_and_ground_state": ["The learned potential PET-MAD, first guess at the structure, which DFT may not use (13 atoms): 11 s on 4 vCPUs (AMD EPYC).", "r²SCAN single point, 6 runs (13 atoms): from 8 s (108 k-points, light settings) to 76 s (108 k-points, spin-polarised, light settings) on 4 vCPUs, summing to 3.8 min.", "r²SCAN single point, 22 runs (spin-polarised): from 18 s (13 atoms, 108 k-points, light settings) to 10 min (52 atoms, 64 k-points, light settings) on 16 vCPUs, summing to 29 min.", "r²SCAN relaxation, 3 runs (13 atoms, spin-polarised): from 3.3 min (196 k-points, 9 steps) to 5.1 min (144 k-points, 12 steps) on 16 vCPUs (Intel Xeon), summing to 12 min.", "r²SCAN single point with band energies, 2 runs (13 atoms, 320 k-points, spin-polarised): 2.4 min (bands at 216 k-points) and 2.8 min (bands at 33 k-points) on 16 vCPUs (Intel Xeon).", "r²SCAN single point with density of states (13 atoms, 75 k-points, 600-point k-mesh for the density of states, spin-polarised): 52 s on 16 vCPUs (Intel Xeon).", "r²SCAN+SOC single point with density of states (13 atoms, 75 k-points, 600-point k-mesh for the density of states): 6.1 min on 16 vCPUs (Intel Xeon).", "Together these used 14 vCPU-hours."]}}